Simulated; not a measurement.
{"material": "Cmce Ga(111) on P2₁/c As₂Se₃(010)", "family": "metals on semiconductors and insulators", "design": {"substrate": "As2Se3", "film": "Ga", "fit": 1}, "method": "One abrupt interface between two stoichiometric slabs in vacuum, at 0 K, with the film strained to the substrate. Indices are on the axes of each space group's standard setting. Each crystal was relaxed beforehand in r²SCAN+rVV10 in VASP. The learned potential PET-MAD ranked its faces and endings, and with D3 chose the arrangement, and but for magnetic metals and some other magnets set the film's thinning and inner displacements and each slab's far face, which DFT holds as they are. r²SCAN+rVV10 in our DFT code (PAW, 480 eV, dipole correction) relaxed up to 6 Å on each side of the interface, and the same atoms of each slab alone, for up to three pairs of endings. The values are those of the pair with the highest work of separation less the cost of its two cuts, which is the potential's less what the bare slabs gain in DFT. Band edges are those of the unstrained bulk crystals in HSE06, plus any spin–orbit shift from r²SCAN in VASP, lined up by the atoms' potentials in each slab's middle, and followed to the interface along any field there.", "check_against_measurements": {"summary": "The barriers were compared with published measurements on 249 pairs, whatever face was measured and with a pair's two barriers related by its measured gap, and were 0.45 eV off for electrons and 0.53 for holes (root mean square), with the largest misses on wide gaps. Their differences between two substrates under one metal beat predicting none, though for electrons only narrowly without the gaps of over 5 eV, but those between two metals on one substrate didn't: they were 0.44 eV off against 0.38, though 70% of those measured at 0.2 eV or more had the right sign. The works were compared with those of 62 pairs, mostly from liquid drops on ceramics or glass and then raised by 28% (the median by which the solid metals' calculated surface energies exceed their liquids' measured surface tensions), and were 0.76 J/m² too high on average, most of all on nitrides, SiC and diamond, and their differences were worse than predicting none (1.04 against 0.54 J/m²). The dipole is unchecked. Where two metals' barriers were calculated to differ by 0.65 eV or more, the measured difference was typically a third of that, so a ranking of metals is the calculation's, and may not hold in real contacts. The 25 electron barriers that were calculated at 0.6 eV or less, with 1.5 eV or more for holes, were 0.5 eV too low on average. About a fifth of the library was added after this comparison: most of its magnets, ordered alloys and semimetals, every crystal of over 24 atoms, and those with Pr, Nd or a noble gas. Eleven electron barriers with those metals, seven of them Cr's, were then 0.77 eV off, or 0.43 without Cr on BN, which was 2.2 eV too low. Three more were stopped unfinished.", "properties": {"electron barrier": {"bar": "missed, with an error in a change of substrate of 0.63 eV, against a bar of 0.40 and 1.31 for predicting no change", "least_change_taken_as_resolved": "0.65 eV"}, "hole barrier": {"bar": "missed, with an error in a change of substrate of 0.80 eV, against a bar of 0.40 and 1.71 for predicting no change", "least_change_taken_as_resolved": "0.8 eV"}}, "failed": {"a barrier's change between two metals on one substrate": "an error of 0.44 eV, against a bar of 0.40 and 0.38 for predicting no change", "work of separation": "an error in a change of 1.04 J/m², against a bar of 0.45 and 0.54 for predicting no change"}}, "known_limit": "Against measurements of liquid metals on crystals with a gap, this method's works of separation did worse than predicting no change. They are those of ideal, clean faces, and can be many times the measured ones, above all on diamond, SiC and nitrides.", "warnings": ["Nothing tests how far the two crystals would react in time, or whether this interface could be grown. Other faces, endings or oxygen contents can give very different values."], "substrate": {"formula": "As2Se3", "space_group": "P2_1/c", "lattice_lengths_A": [4.306, 9.982, 12.828], "face": "(010)", "cells_in_the_ending": 1, "outer_planes_before_relaxing": "Se₂, As₂Se at 1.0 Å, As₂Se at 2.2 Å, Se₂ at 3.0 Å", "on_the_relaxed_bare_face": "each element's outermost atom lies at a depth of 0.0 Å for Se and 0.8 Å for As", "hse06_gap_eV": 1.96, "r2scan_rvv10_gap_without_spin_orbit_coupling_eV": 1.47, "spin_orbit_coupling_included": true, "bare_ionisation_energy_eV": 5.66, "bare_electron_affinity_eV": 3.7}, "film": {"formula": "Ga", "space_group": "Cmce", "lattice_lengths_A": [4.465, 7.564, 4.483], "face": "(111)", "cells_in_the_ending": 1, "outer_planes_before_relaxing": "Ga, Ga at 0.5 Å, Ga at 0.9 Å, Ga at 1.4 Å", "note": "The lattice lengths are the unstrained crystal's, and the bare levels the strained film's.", "bare_work_function_eV": 4.31}, "fit": "2 cells of Ga(111) on 1 of As₂Se₃(010), with [1-10] along [100], in 52.2 Å² and 82 atoms; the film is strained by +2.6% and −1.9% in the plane and −0.1% along its normal", "values": {"electron_barrier_eV": 1.24, "hole_barrier_eV": 0.73, "work_of_separation_J_per_m2": 0.65, "shortest_distance_across_A": 2.51, "interface_dipole_eV": -0.63}, "standard_errors": {}, "definitions": {"electron_barrier_eV": "The substrate's conduction edge less the Fermi level.", "hole_barrier_eV": "The Fermi level less the substrate's valence edge.", "work_of_separation_J_per_m2": "The energy to part the interface into two relaxed slabs, with the film still strained.", "shortest_distance_across_A": "The shortest distance between an atom of the substrate and one of the film.", "interface_dipole_eV": "How far joining raises the film's levels against the substrate's, from where a common vacuum level puts them."}, "search": ["the learned potential PET-MAD, with D3's dispersion, relaxed 32 placings, and has a work of separation of 0.68 J/m² for this one", "As₂Se₃ ends, before relaxing and in one cell of its face, in Se₂, As₂Se at 1.0 Å, As₂Se at 2.2 Å, Se₂ at 3.0 Å", "Ga ends, before relaxing and in one cell of its face, in Ga, Ga at 0.5 Å, Ga at 0.9 Å, Ga at 1.4 Å"], "other_endings": [], "bonding": "shortest distance across 2.51 Å (Ga–Se, the film's atom first); contacts within 1.17 times their covalent radii and 0.7 Å of both atoms' shortest: Ga–Se 5.7 per nm² at 2.51–2.74 Å, Ga–As 1.9 per nm² at 2.57 Å", "structure": {"cell_A": [[4.306, 0.0, 0.0], [-0.109, 12.122, 0.0], [0.0, 0.0, 48.0]], "symbols": "Se Se As As Se Se As As Se Se Se Se As As Se Se As As Se Se Se Se As As Se Se As As Se Se Se Se As As Se Se As As Se Se Se Se As As Se Se As As Se Se Ga Ga Ga Ga Ga Ga Ga Ga Ga Ga Ga Ga Ga Ga Ga Ga Ga Ga Ga Ga Ga Ga Ga Ga Ga Ga Ga Ga Ga Ga Ga Ga", "substrate_atoms": 50, "positions_from_the_learned_potential_A": [[2.31, 10.37, 6.65], [2.38, 4.96, 6.8], [3.85, 12.05, 7.5], [3.94, 3.3, 7.64], [0.33, 7.64, 7.7], [2.53, 1.57, 8.64], [1.75, 9.35, 8.73], [1.75, 6.02, 8.85], [0.17, 11.0, 9.56], [0.22, 4.33, 9.73], [4.12, 7.92, 11.63], [4.18, 1.18, 11.92], [2.62, 6.2, 12.48], [2.61, 2.86, 12.7], [1.81, 10.65, 12.74], [4.01, 4.59, 13.7], [0.4, 8.92, 13.75], [0.52, 0.13, 13.97], [1.97, 7.25, 14.53], [2.02, 1.86, 14.82], [2.17, 10.26, 16.62], [2.23, 4.88, 16.91], [3.68, 11.99, 17.47], [3.8, 3.2, 17.69], [0.18, 7.53, 17.74], [2.39, 1.47, 18.7], [1.59, 9.26, 18.74], [1.58, 5.93, 18.96], [0.02, 10.94, 19.52], [0.07, 4.2, 19.81], [4.12, 7.92, 21.61], [4.18, 1.18, 21.9], [2.62, 6.2, 22.46], [2.61, 2.86, 22.68], [1.81, 10.65, 22.73], [4.01, 4.59, 23.69], [0.4, 8.92, 23.73], [0.52, 0.13, 23.95], [1.97, 7.25, 24.51], [2.02, 1.86, 24.8], [1.56, 10.5, 26.59], [1.86, 4.62, 26.96], [3.32, 11.77, 27.39], [3.39, 3.02, 27.93], [4.02, 7.44, 27.79], [1.92, 1.51, 29.13], [0.81, 8.9, 29.38], [1.3, 5.95, 28.88], [3.71, 10.8, 29.64], [3.97, 4.43, 29.97], [0.15, 3.71, 41.35], [0.94, 1.21, 41.24], [3.01, 12.1, 41.08], [2.35, 3.19, 40.23], [2.12, 1.01, 38.74], [1.01, 4.68, 38.51], [3.33, 3.33, 37.81], [0.06, 0.82, 37.4], [1.94, 4.58, 35.88], [3.11, 2.15, 35.37], [1.09, 0.77, 34.96], [4.2, 4.4, 34.45], [-0.02, 1.99, 32.89], [1.09, 11.73, 32.51], [1.25, 4.2, 32.18], [2.24, 1.75, 31.56], [2.25, 9.77, 41.35], [3.04, 7.27, 41.24], [0.91, 6.04, 41.08], [0.15, 9.26, 40.23], [4.22, 7.07, 38.74], [3.11, 10.74, 38.51], [1.13, 9.39, 37.81], [2.16, 6.88, 37.4], [4.06, 10.67, 35.98], [0.86, 8.17, 35.4], [3.14, 6.82, 34.93], [2.0, 10.44, 34.66], [2.03, 8.21, 32.96], [3.21, 5.79, 32.37], [3.31, 10.42, 32.34], [-0.01, 7.97, 31.59]], "relaxed_positions_A": [[2.31, 10.37, 6.65], [2.38, 4.96, 6.8], [3.85, 12.05, 7.5], [3.94, 3.3, 7.64], [0.33, 7.64, 7.7], [2.53, 1.57, 8.64], [1.75, 9.35, 8.73], [1.75, 6.02, 8.85], [0.17, 11.0, 9.56], [0.22, 4.33, 9.73], [4.12, 7.92, 11.63], [4.18, 1.18, 11.92], [2.62, 6.2, 12.48], [2.61, 2.86, 12.7], [1.81, 10.65, 12.74], [4.01, 4.59, 13.7], [0.4, 8.92, 13.75], [0.52, 0.13, 13.97], [1.97, 7.25, 14.53], [2.02, 1.86, 14.82], [2.17, 10.26, 16.62], [2.23, 4.88, 16.91], [3.68, 11.99, 17.47], [3.8, 3.2, 17.69], [0.18, 7.53, 17.74], [2.39, 1.47, 18.7], [1.59, 9.26, 18.74], [1.58, 5.93, 18.96], [0.02, 10.94, 19.52], [0.07, 4.2, 19.81], [4.12, 7.92, 21.61], [4.18, 1.18, 21.9], [2.62, 6.2, 22.46], [2.61, 2.86, 22.68], [1.81, 10.65, 22.73], [4.01, 4.59, 23.69], [0.4, 8.92, 23.73], [0.52, 0.13, 23.95], [1.97, 7.25, 24.51], [2.02, 1.86, 24.8], [1.55, 10.52, 26.61], [1.84, 4.64, 26.91], [3.23, 11.84, 27.45], [3.41, 3.08, 27.88], [4.03, 7.47, 27.71], [1.92, 1.51, 29.04], [0.81, 8.95, 29.33], [1.29, 6.0, 28.81], [3.66, 10.81, 29.69], [3.99, 4.45, 29.92], [0.18, 3.66, 41.39], [0.98, 1.16, 41.28], [3.04, 12.06, 41.12], [2.39, 3.15, 40.27], [2.15, 0.96, 38.77], [1.04, 4.63, 38.54], [3.37, 3.29, 37.85], [0.09, 0.78, 37.44], [1.96, 4.51, 35.89], [3.12, 2.14, 35.35], [1.1, 0.76, 35.01], [4.25, 4.37, 34.4], [-0.02, 1.98, 32.89], [1.1, 11.73, 32.51], [1.3, 4.15, 32.12], [2.25, 1.7, 31.52], [2.28, 9.72, 41.39], [3.07, 7.22, 41.28], [0.94, 6.0, 41.12], [0.18, 9.21, 40.27], [4.25, 7.03, 38.77], [3.14, 10.69, 38.54], [1.16, 9.35, 37.85], [2.19, 6.84, 37.44], [4.07, 10.6, 35.98], [0.88, 8.15, 35.4], [3.17, 6.78, 34.97], [2.02, 10.42, 34.65], [2.03, 8.15, 32.97], [3.22, 5.77, 32.32], [3.36, 10.37, 32.37], [0.01, 7.97, 31.56]], "largest_force_eV_per_A": 0.02}, "run_times": ["structure search with the learned potential PET-MAD and D3 (82 atoms): 128 s on 16 vCPUs (Intel Xeon).", "r²SCAN+rVV10 potentials and edges of a bulk crystal in our DFT code (20 atoms): 7 s on 16 vCPUs (AMD EPYC).", "HSE06 band edges of a bulk crystal in our DFT code (20 atoms): 35 s on 16 vCPUs (AMD EPYC).", "r²SCAN+rVV10 relaxation of a slab in our DFT code, 3 runs (32 to 82 atoms): 48 to 222 s each on 16 vCPUs (AMD EPYC, Intel Xeon).", "r²SCAN+rVV10 single point of a slab in our DFT code, 3 runs (32 to 82 atoms): 63 to 236 s each on 16 vCPUs (AMD EPYC, Intel Xeon)."]}